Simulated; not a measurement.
{"material": "P6₃/mmc BaAgSb(10-12) on C2/c Y₂SiO₅(20-1)", "family": "junctions of semiconductors and insulators", "design": {"substrate": "Y2SiO5", "film": "BaAgSb", "fit": 1}, "method": "One abrupt interface between two stoichiometric slabs in vacuum, at 0 K, with the film strained to the substrate. Indices are on the axes of each space group's standard setting. Each crystal was relaxed beforehand in r²SCAN+rVV10 in VASP. The learned potential PET-MAD ranked its faces and endings, and with D3 chose the arrangement, and but for magnetic metals and some other magnets set the film's thinning and inner displacements and each slab's far face, which DFT holds as they are. r²SCAN+rVV10 in our DFT code (PAW, 480 eV, dipole correction) relaxed up to 6 Å on each side of the interface, and the same atoms of each slab alone, for up to three pairs of endings. The values are those of the pair with the highest work of separation less the cost of its two cuts, which is the potential's less what the bare slabs gain in DFT. Band edges are those of the unstrained bulk crystals in HSE06, plus any spin–orbit shift from r²SCAN in VASP, lined up by the atoms' potentials in each slab's middle, and followed to the interface along any field there.", "check_against_measurements": {"summary": "The valence offsets were compared with published measurements on 103 pairs, whatever face was measured, and the conduction offsets on 40, many of them derived from measured gaps. They were 0.91 and 0.93 eV off (root mean square). Half of the valence offsets were within 0.38 eV, but 19 missed by over 1 eV, and the worst by 3.9 eV. Sorted afterwards, those with a face that is said to be made neutral by a partly filled plane, or with a warning of a field, did no better than predicting no change, and those with a gap of over 6 eV were about 1.2 eV off. The work and the dipole are unchecked. About a fifth of the library was added after this comparison: most of its magnets, ordered alloys and semimetals, every crystal of over 24 atoms, and those with Pr, Nd or a noble gas.", "properties": {"valence offset": {"bar": "missed, with a mean error in a change of 0.92 eV, against a bar of 0.35 and 1.76 for predicting no change", "least_change_taken_as_resolved": "0.95 eV"}, "conduction offset": {"bar": "missed, with a mean error in a change of 0.70 eV, against a bar of 0.35 and 1.42 for predicting no change", "least_change_taken_as_resolved": "0.95 eV"}}}, "known_limit": "Our DFT code often warns that a k-mesh, which is shifted off Γ, lacks the crystal's symmetry. For 107 bulk crystals with that warning, the HSE06 gaps were within 0.1 eV of VASP's. Its effect on the slabs is untested.", "warnings": ["Only those faces of Y₂SiO₅ that have small cells were tried, so it may have one of lower energy.", "Nothing tests how far the two crystals would react in time, or whether this interface could be grown. Other faces, endings or oxygen contents can give very different values."], "substrate": {"formula": "Y2SiO5", "space_group": "C2/c", "lattice_lengths_A": [14.412, 6.704, 10.377], "face": "(20-1)", "cells_in_the_ending": 1, "outer_planes_before_relaxing": "O, YO at 1.0 Å, YSiO₂ at 1.5 Å, O at 1.6 Å", "on_the_relaxed_bare_face": "each element's outermost atom lies at a depth of 0.0 Å for O, 0.9 Å for Y and 1.1 Å for Si", "hse06_gap_eV": 6.56, "r2scan_rvv10_gap_without_spin_orbit_coupling_eV": 5.42, "spin_orbit_coupling_included": true, "bare_ionisation_energy_eV": 7.45, "bare_electron_affinity_eV": 0.89}, "film": {"formula": "BaAgSb", "space_group": "P6_3/mmc", "lattice_lengths_A": [4.844, 4.844, 9.208], "face": "(10-12)", "cells_in_the_ending": 1, "outer_planes_before_relaxing": "AgSb, Ba₂ at 0.5 Å, AgSb at 1.0 Å", "on_the_relaxed_bare_face": "each element's outermost atom lies at a depth of 0.0 Å for Sb, 0.2 Å for Ag and 0.3 Å for Ba", "note": "The lattice lengths are the unstrained crystal's, and the bare levels the strained film's.", "hse06_gap_eV": 0.35, "r2scan_rvv10_gap_without_spin_orbit_coupling_eV": 0.26, "spin_orbit_coupling_included": true, "bare_ionisation_energy_eV": 3.27, "bare_electron_affinity_eV": 2.91}, "fit": "2 cells of BaAgSb(10-12) on 2 of Y₂SiO₅(20-1), with [1-210] along [112], in 119.8 Å² and 288 atoms; the film is strained by +0.8% and −1.5% in the plane and +0.5% along its normal", "values": {"valence_offset_eV": 4.98, "conduction_offset_eV": -1.22, "work_of_separation_J_per_m2": 1.06, "shortest_distance_across_A": 2.56, "interface_dipole_eV": 0.8, "alignment": "straddling (type I), with the lower conduction edge in BaAgSb and the higher valence edge in BaAgSb"}, "standard_errors": {}, "definitions": {"valence_offset_eV": "The film's valence edge less the substrate's.", "conduction_offset_eV": "The film's conduction edge less the substrate's.", "work_of_separation_J_per_m2": "The energy to part the interface into two relaxed slabs, with the film still strained.", "shortest_distance_across_A": "The shortest distance between an atom of the substrate and one of the film.", "interface_dipole_eV": "How far joining raises the film's levels against the substrate's, from where a common vacuum level puts them."}, "search": ["the learned potential PET-MAD, with D3's dispersion, relaxed 32 placings, and has a work of separation of 1.12 J/m² for this one", "Y₂SiO₅ ends, before relaxing and in one cell of its face, in O, YO at 1.0 Å, YSiO₂ at 1.5 Å, O at 1.6 Å", "BaAgSb ends, before relaxing and in one cell of its face, in AgSb, Ba₂ at 0.5 Å, AgSb at 1.0 Å"], "other_endings": [], "bonding": "shortest distance across 2.56 Å (Ba–O, the film's atom first); contacts within 1.17 times their covalent radii and 0.7 Å of both atoms' shortest: Ba–O 5.8 per nm² at 2.56–3.24 Å, Sb–Y 3.3 per nm² at 3.07–3.57 Å, Ag–Y 2.5 per nm² at 3.23–3.42 Å", "structure": {"cell_A": [[3.352, 8.938, 0.0], [-13.408, 0.0, 0.0], [0.0, 0.0, 60.48]], "symbols": "O O Y O Si Y O O O O Y Si O Y O O O O Y O Si Y O O O O Y Si O Y O O O O Y O Si Y O O O O Y Si O Y O O O O Y O Si Y O O O O Y Si O Y O O O O Y O Si Y O O O O Y Si O Y O O O O Y O Si Y O O O O Y Si O Y O O O O Y O Si Y O O O O Y Si O Y O O O O Y O Si Y O O O O Y Si O Y O O O O Y O Si Y O O O O Y Si O Y O O O O Y O Si Y O O O O Y Si O Y O O O O Y O Si Y O O O O Y Si O Y O O O O Y O Si Y O O O O Y Si O Y O O Ag Sb Ba Ba Ag Sb Ag Sb Ba Ba Ag Sb Ag Sb Ba Ba Ag Sb Ag Sb Ba Ba Ag Sb Ag Sb Ba Ba Ag Sb Ag Sb Ba Ba Ag Sb Ag Sb Ba Ba Ag Sb Ag Sb Ba Ba Ag Sb Ag Sb Ba Ba Ag Sb Ag Sb Ba Ba Ag Sb Ag Sb Ba Ba Ag Sb Ag Sb Ba Ba Ag Sb Ag Sb Ba Ba Ag Sb Ag Sb Ba Ba Ag Sb Ag Sb Ba Ba Ag Sb Ag Sb Ba Ba Ag Sb", "substrate_atoms": 192, "positions_from_the_learned_potential_A": [[-3.57, 0.92, 7.82], [-6.35, 5.81, 8.37], [-8.45, 5.24, 8.76], [-8.47, 7.51, 8.78], [-3.95, 1.95, 8.97], [-6.34, 7.99, 8.95], [-4.18, 8.72, 9.2], [-3.12, 3.39, 8.86], [-3.52, 6.13, 9.79], [-3.28, 1.19, 10.3], [-1.08, 1.94, 9.84], [-9.75, 7.71, 9.77], [-5.48, 2.35, 9.45], [-5.26, 4.76, 9.93], [-7.47, 4.15, 10.31], [-5.9, 6.86, 10.93], [-9.22, 8.21, 11.21], [-7.32, 1.83, 11.87], [-4.99, 1.26, 12.02], [-5.25, 3.86, 12.2], [-6.11, 7.22, 12.48], [-7.52, 4.04, 12.54], [-2.87, 4.97, 12.65], [-6.78, 8.68, 12.75], [-3.34, 2.42, 13.1], [-7.14, 6.15, 13.13], [-9.21, 7.12, 13.22], [-3.96, 3.92, 13.24], [-4.77, 7.29, 13.43], [-1.64, 0.92, 13.62], [-6.06, 0.38, 13.83], [-7.69, 2.97, 14.5], [-4.33, 4.36, 14.74], [-2.7, 6.96, 15.41], [-4.99, 6.41, 15.62], [-1.41, 0.04, 15.81], [-7.32, 3.41, 16.0], [-5.86, 0.22, 16.02], [-3.79, 1.18, 16.11], [-6.7, 4.91, 16.14], [-6.71, 7.56, 16.64], [-6.27, 2.36, 16.67], [-4.2, 3.32, 16.76], [-2.74, 0.13, 16.77], [-1.94, 3.5, 16.97], [-8.41, 6.06, 17.16], [-4.0, 5.52, 17.37], [-9.07, 8.11, 18.03], [-2.37, 0.57, 18.28], [-4.0, 3.16, 18.95], [-1.71, 2.62, 19.16], [-8.64, 5.18, 19.35], [-9.44, 8.55, 19.54], [-4.2, 5.36, 19.56], [-6.27, 6.33, 19.65], [-6.71, 1.12, 19.68], [-6.7, 3.77, 20.18], [-3.79, 7.5, 20.21], [-5.86, 8.47, 20.3], [-7.32, 5.27, 20.31], [-8.12, 8.64, 20.51], [-4.99, 2.27, 20.7], [-2.7, 1.73, 20.91], [-4.33, 4.32, 21.57], [-7.69, 5.71, 21.82], [-6.06, 8.31, 22.49], [-8.35, 7.76, 22.69], [-4.77, 1.39, 22.89], [-3.97, 4.77, 23.07], [-2.52, 1.58, 23.09], [-7.15, 2.53, 23.24], [-3.34, 6.26, 23.23], [-3.32, 8.89, 23.76], [-2.95, 3.72, 23.8], [-7.57, 4.69, 23.86], [-6.09, 1.47, 23.86], [-5.31, 4.87, 24.03], [-5.07, 7.41, 24.24], [-7.38, 6.88, 24.55], [-2.29, 0.5, 25.07], [-5.66, 1.91, 25.36], [-7.23, 4.5, 26.07], [-4.93, 3.99, 26.18], [-5.14, 6.46, 26.46], [-2.57, 0.92, 26.6], [-7.58, 6.67, 26.72], [-2.8, 7.7, 27.17], [-3.29, 2.4, 26.71], [-3.07, 5.11, 27.2], [-7.01, 8.75, 27.17], [-5.66, 0.98, 27.31], [-3.87, 6.52, 27.53], [-1.19, 1.15, 27.46], [-1.48, 3.42, 27.66], [-5.93, 3.07, 28.01], [-4.4, 6.55, 29.04], [-10.28, 0.92, 7.82], [0.35, 5.81, 8.37], [-1.75, 5.24, 8.76], [-1.77, 7.51, 8.78], [-10.65, 1.95, 8.97], [0.36, 7.99, 8.95], [2.53, 8.72, 9.2], [-9.82, 3.39, 8.86], [-10.23, 6.13, 9.79], [-9.98, 1.19, 10.3], [-7.79, 1.94, 9.84], [-3.04, 7.71, 9.77], [-12.18, 2.35, 9.45], [1.45, 4.76, 9.93], [-0.76, 4.15, 10.31], [0.81, 6.86, 10.93], [-2.51, 8.21, 11.21], [-0.61, 1.83, 11.87], [-11.69, 1.26, 12.02], [-11.96, 3.86, 12.2], [0.59, 7.22, 12.48], [-0.81, 4.04, 12.54], [-9.57, 4.97, 12.65], [-0.07, 8.68, 12.75], [-10.05, 2.42, 13.1], [-0.44, 6.15, 13.13], [-2.5, 7.12, 13.22], [-10.67, 3.92, 13.24], [1.94, 7.29, 13.43], [-8.35, 0.92, 13.62], [-12.76, 0.38, 13.83], [-0.98, 2.97, 14.5], [-11.04, 4.36, 14.74], [-9.41, 6.96, 15.41], [1.71, 6.41, 15.62], [-8.12, 0.04, 15.81], [-0.61, 3.41, 16.0], [-12.56, 0.22, 16.02], [-10.49, 1.18, 16.11], [0.01, 4.91, 16.14], [-0.01, 7.56, 16.64], [0.44, 2.36, 16.67], [-10.9, 3.32, 16.76], [-9.44, 0.13, 16.77], [-8.64, 3.5, 16.97], [-1.71, 6.06, 17.16], [-10.7, 5.52, 17.37], [-2.37, 8.11, 18.03], [-9.07, 0.57, 18.28], [-10.7, 3.16, 18.95], [-8.41, 2.62, 19.16], [-1.94, 5.18, 19.35], [-2.74, 8.55, 19.54], [-10.9, 5.36, 19.56], [0.44, 6.33, 19.65], [-0.01, 1.12, 19.68], [0.01, 3.77, 20.18], [-10.49, 7.5, 20.21], [0.85, 8.47, 20.3], [-0.61, 5.27, 20.31], [-1.41, 8.64, 20.51], [-11.7, 2.27, 20.7], [-9.41, 1.73, 20.91], [-11.04, 4.32, 21.57], [-0.98, 5.71, 21.82], [0.65, 8.31, 22.49], [-1.64, 7.76, 22.69], [-11.47, 1.39, 22.89], [-10.67, 4.76, 23.07], [-9.22, 1.57, 23.09], [-0.45, 2.51, 23.28], [-10.0, 6.23, 23.22], [-10.01, 8.88, 23.77], [-9.66, 3.7, 23.82], [-0.87, 4.69, 23.84], [-12.77, 1.46, 23.89], [1.39, 4.88, 23.98], [1.67, 7.41, 24.17], [-0.7, 6.9, 24.52], [-8.94, 0.54, 25.1], [-12.33, 1.89, 25.38], [-0.54, 4.56, 26.03], [-11.63, 3.98, 26.1], [1.56, 6.57, 26.24], [-9.29, 0.9, 26.63], [-0.74, 6.72, 26.65], [-9.57, 7.76, 27.25], [-10.02, 2.37, 26.79], [-9.84, 5.18, 26.96], [-0.3, 8.83, 27.25], [-12.29, 1.04, 27.45], [-10.67, 6.55, 27.4], [-7.93, 1.11, 27.54], [-8.22, 3.46, 27.69], [0.75, 3.2, 27.92], [1.9, 6.54, 28.76], [-1.13, 2.61, 52.39], [-6.13, 7.06, 52.66], [-4.64, 3.95, 52.37], [-11.09, 3.84, 52.18], [-7.87, 5.17, 51.68], [-2.87, 0.71, 51.83], [-2.98, 5.87, 49.73], [-9.75, 5.89, 49.69], [-8.01, 2.68, 49.14], [-1.35, 2.69, 49.06], [-11.42, 3.97, 48.6], [-4.66, 3.95, 48.62], [-6.45, 4.63, 46.54], [0.25, 4.63, 46.54], [-9.83, 5.92, 46.02], [-4.8, 1.45, 46.02], [-1.48, 2.74, 45.5], [-8.18, 2.74, 45.5], [-8.27, 7.88, 43.43], [-3.25, 3.41, 43.43], [-1.6, 0.23, 42.9], [-6.63, 4.7, 42.9], [-4.98, 1.52, 42.38], [-10.01, 5.98, 42.38], [-0.04, 2.19, 40.31], [-5.07, 6.66, 40.31], [-3.42, 3.48, 39.79], [-10.13, 3.48, 39.79], [-6.8, 4.77, 39.27], [-1.77, 0.29, 39.27], [-1.86, 5.44, 37.2], [-8.57, 5.44, 37.2], [-6.92, 2.26, 36.67], [-0.22, 2.26, 36.67], [-10.3, 3.54, 36.15], [-3.6, 3.54, 36.15], [-5.37, 4.19, 34.08], [2.97, 8.7, 34.1], [-8.75, 5.48, 33.54], [-3.64, 1.11, 33.59], [0.05, 2.15, 32.62], [-7.06, 2.3, 33.03], [-7.23, 7.52, 31.2], [-2.05, 3.02, 30.86], [2.65, 8.43, 30.31], [-5.33, 4.38, 30.3], [-3.8, 1.12, 30.14], [-8.53, 5.49, 29.99], [0.55, 7.08, 52.39], [-7.81, 2.59, 52.66], [-2.96, 8.42, 52.37], [-9.41, 8.31, 52.18], [-9.55, 0.7, 51.68], [-1.2, 5.18, 51.83], [-4.65, 1.4, 49.73], [-11.43, 1.42, 49.69], [-6.34, 7.15, 49.14], [0.33, 7.16, 49.06], [-9.75, 8.44, 48.6], [-2.99, 8.42, 48.62], [-8.13, 0.16, 46.54], [-1.43, 0.16, 46.54], [-11.51, 1.45, 46.02], [-3.13, 5.92, 46.02], [0.2, 7.21, 45.5], [-6.51, 7.21, 45.5], [-9.95, 3.41, 43.43], [-1.57, 7.88, 43.43], [0.08, 4.7, 42.9], [-8.3, 0.23, 42.9], [-3.3, 5.99, 42.38], [-11.68, 1.52, 42.38], [1.63, 6.66, 40.31], [-6.75, 2.19, 40.31], [-1.75, 7.95, 39.79], [-8.45, 7.95, 39.79], [-8.48, 0.3, 39.27], [-0.1, 4.76, 39.27], [-3.54, 0.97, 37.2], [-10.25, 0.97, 37.2], [-5.25, 6.73, 36.67], [1.46, 6.73, 36.67], [-8.63, 8.01, 36.15], [-1.92, 8.01, 36.15], [-3.55, 8.66, 34.01], [1.29, 4.23, 34.09], [-10.31, 1.01, 33.7], [-2.02, 5.42, 33.59], [1.21, 6.8, 33.04], [-5.38, 6.78, 33.16], [-8.9, 2.92, 30.98], [-0.84, 7.64, 31.16], [1.38, 4.43, 30.17], [-4.22, 8.68, 30.41], [-1.94, 5.56, 29.99], [-11.05, 1.16, 30.44]], "relaxed_positions_A": [[-3.57, 0.92, 7.82], [-6.35, 5.81, 8.37], [-8.45, 5.24, 8.76], [-8.47, 7.51, 8.78], [-3.95, 1.95, 8.97], [-6.34, 7.99, 8.95], [-4.18, 8.72, 9.2], [-3.12, 3.39, 8.86], [-3.52, 6.13, 9.79], [-3.28, 1.19, 10.3], [-1.08, 1.94, 9.84], [-9.75, 7.71, 9.77], [-5.48, 2.35, 9.45], [-5.26, 4.76, 9.93], [-7.47, 4.15, 10.31], [-5.9, 6.86, 10.93], [-9.22, 8.21, 11.21], [-7.32, 1.83, 11.87], [-4.99, 1.26, 12.02], [-5.25, 3.86, 12.2], [-6.11, 7.22, 12.48], [-7.52, 4.04, 12.54], [-2.87, 4.97, 12.65], [-6.78, 8.68, 12.75], [-3.34, 2.42, 13.1], [-7.14, 6.15, 13.13], [-9.21, 7.12, 13.22], [-3.96, 3.92, 13.24], [-4.77, 7.29, 13.43], [-1.64, 0.92, 13.62], [-6.06, 0.38, 13.83], [-7.69, 2.97, 14.5], [-4.33, 4.36, 14.74], [-2.7, 6.96, 15.41], [-4.99, 6.41, 15.62], [-1.41, 0.04, 15.81], [-7.32, 3.41, 16.0], [-5.86, 0.22, 16.02], [-3.79, 1.18, 16.11], [-6.7, 4.91, 16.14], [-6.71, 7.56, 16.64], [-6.27, 2.36, 16.67], [-4.2, 3.32, 16.76], [-2.74, 0.13, 16.77], [-1.94, 3.5, 16.97], [-8.41, 6.06, 17.16], [-4.0, 5.52, 17.37], [-9.07, 8.11, 18.03], [-2.37, 0.57, 18.28], [-4.0, 3.16, 18.95], [-1.71, 2.62, 19.16], [-8.64, 5.18, 19.35], [-9.44, 8.55, 19.54], [-4.2, 5.36, 19.56], [-6.27, 6.33, 19.65], [-6.71, 1.12, 19.68], [-6.7, 3.77, 20.18], [-3.79, 7.5, 20.21], [-5.86, 8.47, 20.3], [-7.32, 5.27, 20.31], [-8.12, 8.64, 20.51], [-4.99, 2.27, 20.7], [-2.7, 1.73, 20.91], [-4.33, 4.32, 21.57], [-7.69, 5.71, 21.82], [-6.06, 8.31, 22.49], [-8.35, 7.76, 22.69], [-4.77, 1.39, 22.89], [-3.98, 4.77, 23.08], [-2.51, 1.58, 23.1], [-7.15, 2.53, 23.21], [-3.35, 6.27, 23.22], [-3.32, 8.9, 23.75], [-2.94, 3.72, 23.77], [-7.57, 4.69, 23.89], [-6.09, 1.47, 23.85], [-5.31, 4.86, 24.04], [-5.08, 7.41, 24.27], [-7.39, 6.88, 24.53], [-2.3, 0.51, 25.06], [-5.69, 1.93, 25.35], [-7.25, 4.51, 26.08], [-4.96, 3.99, 26.22], [-5.17, 6.46, 26.48], [-2.6, 0.94, 26.59], [-7.62, 6.68, 26.73], [-2.83, 7.7, 27.11], [-3.31, 2.42, 26.69], [-3.09, 5.11, 27.2], [-7.05, 8.76, 27.12], [-5.7, 0.98, 27.32], [-3.88, 6.52, 27.53], [-1.22, 1.16, 27.45], [-1.5, 3.42, 27.67], [-5.96, 3.06, 28.01], [-4.37, 6.54, 29.06], [-10.28, 0.92, 7.82], [0.35, 5.81, 8.37], [-1.75, 5.24, 8.76], [-1.77, 7.51, 8.78], [-10.65, 1.95, 8.97], [0.36, 7.99, 8.95], [2.53, 8.72, 9.2], [-9.82, 3.39, 8.86], [-10.23, 6.13, 9.79], [-9.98, 1.19, 10.3], [-7.79, 1.94, 9.84], [-3.04, 7.71, 9.77], [-12.18, 2.35, 9.45], [1.45, 4.76, 9.93], [-0.76, 4.15, 10.31], [0.81, 6.86, 10.93], [-2.51, 8.21, 11.21], [-0.61, 1.83, 11.87], [-11.69, 1.26, 12.02], [-11.96, 3.86, 12.2], [0.59, 7.22, 12.48], [-0.81, 4.04, 12.54], [-9.57, 4.97, 12.65], [-0.07, 8.68, 12.75], [-10.05, 2.42, 13.1], [-0.44, 6.15, 13.13], [-2.5, 7.12, 13.22], [-10.67, 3.92, 13.24], [1.94, 7.29, 13.43], [-8.35, 0.92, 13.62], [-12.76, 0.38, 13.83], [-0.98, 2.97, 14.5], [-11.04, 4.36, 14.74], [-9.41, 6.96, 15.41], [1.71, 6.41, 15.62], [-8.12, 0.04, 15.81], [-0.61, 3.41, 16.0], [-12.56, 0.22, 16.02], [-10.49, 1.18, 16.11], [0.01, 4.91, 16.14], [-0.01, 7.56, 16.64], [0.44, 2.36, 16.67], [-10.9, 3.32, 16.76], [-9.44, 0.13, 16.77], [-8.64, 3.5, 16.97], [-1.71, 6.06, 17.16], [-10.7, 5.52, 17.37], [-2.37, 8.11, 18.03], [-9.07, 0.57, 18.28], [-10.7, 3.16, 18.95], [-8.41, 2.62, 19.16], [-1.94, 5.18, 19.35], [-2.74, 8.55, 19.54], [-10.9, 5.36, 19.56], [0.44, 6.33, 19.65], [-0.01, 1.12, 19.68], [0.01, 3.77, 20.18], [-10.49, 7.5, 20.21], [0.85, 8.47, 20.3], [-0.61, 5.27, 20.31], [-1.41, 8.64, 20.51], [-11.7, 2.27, 20.7], [-9.41, 1.73, 20.91], [-11.04, 4.32, 21.57], [-0.98, 5.71, 21.82], [0.65, 8.31, 22.49], [-1.64, 7.76, 22.69], [-11.47, 1.39, 22.89], [-10.67, 4.76, 23.07], [-9.22, 1.57, 23.1], [-0.45, 2.52, 23.24], [-10.01, 6.25, 23.2], [-10.02, 8.89, 23.75], [-9.65, 3.71, 23.79], [-0.86, 4.69, 23.86], [-12.78, 1.47, 23.87], [1.39, 4.88, 23.98], [1.66, 7.42, 24.18], [-0.7, 6.9, 24.5], [-8.94, 0.54, 25.09], [-12.36, 1.92, 25.36], [-0.56, 4.58, 26.04], [-11.65, 3.99, 26.12], [1.53, 6.57, 26.24], [-9.31, 0.91, 26.62], [-0.76, 6.73, 26.65], [-9.6, 7.76, 27.26], [-10.04, 2.38, 26.75], [-9.86, 5.19, 26.95], [-0.34, 8.85, 27.22], [-12.31, 1.05, 27.45], [-10.7, 6.56, 27.41], [-7.96, 1.1, 27.54], [-8.25, 3.46, 27.71], [0.73, 3.22, 27.92], [1.86, 6.53, 28.75], [-1.15, 2.63, 52.41], [-6.15, 7.08, 52.68], [-4.66, 3.97, 52.39], [-11.11, 3.86, 52.2], [-7.89, 5.19, 51.69], [-2.89, 0.74, 51.84], [-3.0, 5.89, 49.74], [-9.78, 5.91, 49.71], [-8.04, 2.7, 49.16], [-1.37, 2.71, 49.08], [-11.45, 3.99, 48.62], [-4.68, 3.97, 48.64], [-6.47, 4.65, 46.56], [0.23, 4.65, 46.56], [-9.86, 5.94, 46.04], [-4.83, 1.47, 46.04], [-1.5, 2.76, 45.52], [-8.21, 2.76, 45.52], [-8.3, 7.9, 43.45], [-3.27, 3.43, 43.45], [-1.62, 0.25, 42.92], [-6.65, 4.72, 42.92], [-5.0, 1.54, 42.4], [-10.03, 6.01, 42.4], [-0.06, 2.21, 40.33], [-5.1, 6.68, 40.33], [-3.45, 3.5, 39.81], [-10.15, 3.5, 39.81], [-6.83, 4.79, 39.28], [-1.8, 0.32, 39.29], [-1.89, 5.46, 37.22], [-8.59, 5.46, 37.21], [-6.94, 2.28, 36.69], [-0.24, 2.28, 36.69], [-10.32, 3.57, 36.17], [-3.62, 3.56, 36.17], [-5.36, 4.2, 34.08], [2.97, 8.7, 34.06], [-8.72, 5.48, 33.57], [-3.68, 1.1, 33.62], [-0.07, 2.2, 32.72], [-7.05, 2.31, 33.01], [-7.2, 7.53, 31.19], [-2.06, 3.04, 30.86], [2.7, 8.41, 30.32], [-5.34, 4.38, 30.35], [-3.75, 1.11, 30.12], [-8.52, 5.5, 29.99], [0.52, 7.1, 52.41], [-7.83, 2.61, 52.68], [-2.98, 8.44, 52.39], [-9.43, 8.33, 52.2], [-9.57, 0.72, 51.69], [-1.22, 5.2, 51.84], [-4.67, 1.42, 49.74], [-11.45, 1.44, 49.71], [-6.36, 7.17, 49.16], [0.3, 7.18, 49.08], [-9.77, 8.46, 48.62], [-3.01, 8.44, 48.64], [-8.15, 0.19, 46.56], [-1.45, 0.19, 46.56], [-11.53, 1.47, 46.04], [-3.15, 5.94, 46.04], [0.17, 7.23, 45.52], [-6.53, 7.23, 45.52], [-9.97, 3.43, 43.45], [-1.6, 7.9, 43.45], [0.05, 4.72, 42.92], [-8.33, 0.25, 42.92], [-3.33, 6.01, 42.4], [-11.71, 1.54, 42.4], [1.61, 6.68, 40.33], [-6.77, 2.21, 40.33], [-1.77, 7.97, 39.81], [-8.47, 7.97, 39.81], [-8.5, 0.32, 39.28], [-0.12, 4.78, 39.29], [-3.56, 0.99, 37.22], [-10.27, 0.99, 37.21], [-5.27, 6.75, 36.69], [1.44, 6.75, 36.69], [-8.65, 8.03, 36.17], [-1.94, 8.03, 36.17], [-3.62, 8.7, 34.07], [1.3, 4.24, 34.06], [-10.35, 1.03, 33.7], [-2.03, 5.46, 33.64], [1.22, 6.81, 33.03], [-5.38, 6.78, 33.16], [-8.87, 2.91, 30.96], [-0.79, 7.62, 31.09], [1.38, 4.42, 30.22], [-4.22, 8.68, 30.45], [-2.03, 5.58, 30.01], [-10.99, 1.17, 30.38]], "largest_force_eV_per_A": 0.058}, "run_times": ["structure search with the learned potential PET-MAD and D3 (288 atoms): 1,299 s on 16 vCPUs (AMD EPYC).", "r²SCAN+rVV10 potentials and edges of a bulk crystal in our DFT code, 2 runs (6 to 32 atoms): 6 to 22 s each on 16 vCPUs (AMD EPYC, Intel Xeon).", "HSE06 band edges of a bulk crystal in our DFT code (32 atoms): 7 s on 60 vCPUs (AMD EPYC).", "HSE06 band edges of a bulk crystal in our DFT code (6 atoms): 11 s on 16 vCPUs (AMD EPYC).", "r²SCAN+rVV10 relaxation of a slab in our DFT code, 3 runs (96 to 288 atoms): 116 to 2,115 s each on 16 vCPUs (AMD EPYC, Intel Xeon).", "r²SCAN+rVV10 single point of a slab in our DFT code (288 atoms): 644 s on 60 vCPUs (Intel Xeon).", "r²SCAN+rVV10 single point of a slab in our DFT code, 2 runs (96 to 192 atoms): 126 to 147 s each on 16 vCPUs (AMD EPYC)."]}